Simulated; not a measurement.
{"formula": "Ba2Bi2Si4O13", "space_group": "C2/c", "property": "effective masses", "method": {"name": "r²SCAN without spin–orbit coupling or phonons, as the bare bands' conductivity masses, averaged over each edge's carriers at 300 K", "program": "The DFT code and BoltzTraP2 26.3.1"}, "notes": ["A carrier's mass is the harmonic mean over directions.", "The distance to the next band is the least at one k-point, among the states within 0.1 eV of the edge.", "Spin–orbit coupling on its heavy atoms can change the masses markedly.", "Values are capped at 50 mₑ. A heavier mass is only rough, and the interpolation's noise can make it far too light.", "Coordinates of k are in the reciprocal axes of the conventional cell.", "The remaining notes are on the crystal's structure and ground state.", "With spin–orbit coupling a gap in r²SCAN is usually too narrow, so it needn't be nearer the real one than the gap without."], "caution": "Some of these results are doubtful; see the notes after them.", "values": {"electron_mass_mₑ": 3.0, "electron_masses_by_direction_mₑ": {"at 13° from the normal to the bc plane": 1.9, "along b": 4.2, "at 13° from c": 4.3}, "electron_density_of_states_mass_mₑ": 3.5, "effective_density_of_conduction_states_at_300_K_per_cm3": 1.7e+20, "conduction_bottom_at": "zone-boundary point k = (1, 0, 0)", "distance_to_the_next_conduction_band_eV": 0.0, "hole_mass_mₑ": 4.3, "hole_masses_by_direction_mₑ": {"along a": 2.9, "along b": 2.9, "normal to the ab plane": "over 50"}, "hole_density_of_states_mass_mₑ": 8.6, "effective_density_of_valence_states_at_300_K_per_cm3": 6.4e+20, "valence_top_at": "near k = (0.62, 0.29, −0.45)", "distance_to_the_next_valence_band_eV": 0.0}, "structure": {"cell": {"a": 13.244, "b": 5.481, "c": 17.111, "beta": 102.69}, "sites": [["Ba", "8f", 0.1763, 0.0057, 0.3273], ["Bi", "8f", 0.1205, 0.0425, 0.0777], ["Si", "8f", 0.061, 0.4435, 0.6793], ["Si", "8f", 0.1318, 0.4673, 0.4516], ["O", "4e", 0, 0.6308, 0.25], ["O", "8f", 0.0248, 0.391, 0.9044], ["O", "8f", 0.1052, 0.2819, 0.1897], ["O", "8f", 0.1083, 0.1783, 0.4555], ["O", "8f", 0.152, 0.2449, 0.6844], ["O", "8f", 0.1694, 0.4073, 0.0381], ["O", "8f", 0.2124, 0.4946, 0.8915]], "relaxed_in": "r²SCAN", "starting_structure": "a guess, made by putting other elements into another crystal's structure, and relaxing or resizing it with learned potentials"}, "ground_state": {"method": "r²SCAN", "program": "dft", "energy_above_hull_meV_per_atom": 0, "magnetic_order": "none"}, "notes_on_the_results": {"notes": ["Holes, whose edge lies at a point near k = (0.62, 0.29, −0.45): 2.92 mₑ along a, 2.93 along b and 130 normal to the ab plane, with a harmonic mean of 4.34. Their density-of-states mass, with all bands and valleys, is 8.63 mₑ. At the edge's own wavevector, the next band lies 0.16 eV lower. Among the states within 0.1 eV of the edge, that vertical distance falls to zero.", "The remaining notes are on the crystal's structure and ground state.", "The ground state's band edges weren't searched for again with spin–orbit coupling, so its gap with that may be too wide.", "Without spin–orbit coupling, a wide gap in r²SCAN of an oxide of Bi is typically within about 10% of the measured edge of absorption."], "on_the_method": {"known_error": "We have no test on bands as narrow as its electrons' and holes', whose masses depend strongly on the functional, and whose real carriers often hop as small polarons."}}, "run_times": {"this_property": ["r²SCAN single point with band energies, 7 runs (42 atoms, 25 k-points): from 12 s (bands at 2 k-points) to 2.5 min (bands at 320 k-points) on 16 vCPUs (AMD EPYC), summing to 7.1 min.", "BoltzTraP2, band interpolation and Boltzmann transport (42 atoms, 8 bands, 534 irreducible k-points): 20 s on 4 vCPUs (AMD EPYC).", "Together these used 1.9 vCPU-hours."]}}